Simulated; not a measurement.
{"formula": "SnSiF6", "space_group": "C2/c", "property": "orbital make-up of the electronic states", "method": {"name": "r²SCAN, with Löwdin's projections of the states", "program": "our DFT code", "known_error": "In our tests on 61 crystals, our DFT code and VASP agreed within 0.05 eV on a centre and 1 point on a share nine times in ten, but another choice of orbitals often changes a share by 10 to 60% of itself, and typically moves a centre by 0.1 eV, or by 0.3 for an early metal's d and 0.7 for a metal's p."}, "notes": ["Our DFT code projects the states on free atoms' orbitals, made orthogonal by Löwdin's method, and our own script averages over energy, so counts and shares are approximate.", "A shell's centre is the mean energy of the middle 80% of its filled states, over all its element's atoms, and its marks are the means around their 10% and 90% points. Its count includes its share of the bonds, so a formally empty shell has one too.", "What a shell has below the lowest energy that is counted, as in the 2s bands of N, O and F, is left out, so its count can be short.", "Energies are from the valence-band top, and states are counted down to −12 eV, or −17 for Sn 5s. A shell may have gaps between its marks, so its centre is a mean and needn't be a level. Weight in a distant band can pull a mark far out, and the centre too.", "The shares of the highest filled and the lowest empty state are means over any states that are degenerate with them. Those within 0.3 eV can differ, since a flatter band nearby can outweigh that state.", "The rest of the states lies in shells that aren't named, such as most elements' outer s, or in no orbital, as between the atoms.", "These states are calculated without spin–orbit coupling, which would split Sn 5p.", "The remaining notes are on the crystal's structure and ground state.", "The gap of a halide in r²SCAN is typically 25 to 35% too narrow, by our tests."], "structure": {"cell": {"a": 9.285, "b": 4.861, "c": 9.304, "beta": 103.39}, "sites": [["Sn", "4e", 0, 0.2367, 0.25], ["Si", "4c", 0.25, 0.25, 0], ["F", "8f", 0.0942, 0.3955, 0.8871], ["F", "8f", 0.1519, 0.0294, 0.5157], ["F", "8f", 0.2027, 0.3888, 0.1506]], "relaxed_in": "r²SCAN", "starting_structure": "a guess, made by putting other elements into another crystal's structure, and relaxing or resizing it with learned potentials"}, "values": {"filled_shells": {"Sn 5s": {"electrons_per_atom": 1.9, "centre_eV": -2.3, "lower_mark_eV": -7.3, "upper_mark_eV": -0.1}, "Sn 5p": {"electrons_per_atom": 0.7, "centre_eV": -4.03, "lower_mark_eV": -6.8, "upper_mark_eV": -0.5}, "Si 3p": {"electrons_per_atom": 0.7, "centre_eV": -5.75, "lower_mark_eV": -6.8, "upper_mark_eV": -4.1}, "F 2p": {"electrons_per_atom": 5.6, "centre_eV": -3.71, "lower_mark_eV": -6.4, "upper_mark_eV": -2.0}}, "shares_within_0.3_eV_of_the_valence_band_top_percent": {"Sn 5s": 53, "F 2p": 39, "Sn 5p": 5, "Si 3p": 1, "the rest": 2}, "shares_within_0.3_eV_of_the_conduction_band_bottom_percent": {"Sn 5p": 80, "F 2p": 6, "the rest": 13}, "shares_of_the_highest_filled_state_percent": {"Sn 5s": 50, "F 2p": 42, "Sn 5p": 6, "Si 3p": 1, "the rest": 1}, "shares_of_the_lowest_empty_state_percent": {"Sn 5p": 81, "F 2p": 5, "the rest": 14}}, "ground_state": {"method": "r²SCAN", "program": "our DFT code", "energy_above_hull_meV_per_atom": 0, "magnetic_order": "none"}, "run_times": {"this_property": ["Our DFT code, r²SCAN single point with density of states (16 atoms, 108 k-points, 1,014-point k-mesh for the density of states): 24 s on 16 vCPUs (AMD EPYC)."]}}